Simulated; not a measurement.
{"material": "Pnma Sb₂Se₃(100) on F-43m CdS(110)", "family": "junctions of semiconductors and insulators", "design": {"substrate": "CdS F-43m", "film": "Sb2Se3", "fit": 1}, "method": "One abrupt interface between two stoichiometric slabs in vacuum, at 0 K, with the film strained to the substrate. Each crystal was relaxed beforehand in r²SCAN+rVV10 in VASP. The learned potential PET-MAD ranked its faces and endings, and with D3 chose the arrangement, and but for a ferromagnet set the film's thinning and inner displacements and each slab's far face, which DFT holds as they are. r²SCAN+rVV10 in our DFT code (PAW, 480 eV, dipole correction) relaxed up to 6 Å on each side of the interface, and the same atoms of each slab alone, for up to three pairs of endings. The values are those of the pair with the highest work of separation less what its two cuts cost in the potential. Band edges are those of the unstrained bulk crystals in HSE06, plus any spin–orbit shift from r²SCAN in VASP, lined up by the atoms' potentials in each slab's middle, and followed to the interface along any field there.", "check_against_measurements": {"summary": "The valence offsets were compared with published measurements on 103 pairs, whatever face was measured, and the conduction offsets on 40, many of them derived from measured gaps. They were 0.91 and 0.93 eV off (root mean square). Half of the valence offsets were within 0.38 eV, but 19 missed by over 1 eV, and the worst by 3.9 eV. Sorted afterwards, those with a face that is said to be made neutral by a partly filled plane, or with a warning of a field, did no better than predicting no change, and those with a gap of over 6 eV were about 1.2 eV off. The work and the dipole are unchecked. About a fifth of the library was added after this comparison: most of its magnets, ordered alloys and semimetals, every crystal of over 24 atoms, and those with Pr, Nd or a noble gas.", "properties": {"valence offset": {"bar": "missed, with a mean error in a change of 0.92 eV, against a bar of 0.35 and 1.76 for predicting no change", "least_change_taken_as_resolved": "0.95 eV"}, "conduction offset": {"bar": "missed, with a mean error in a change of 0.70 eV, against a bar of 0.35 and 1.42 for predicting no change", "least_change_taken_as_resolved": "0.95 eV"}}}, "known_limit": "Our DFT code often warns that a k-mesh, which is shifted off Γ, lacks the crystal's symmetry. For 107 bulk crystals with that warning, the HSE06 gaps were within 0.1 eV of VASP's. Its effect on the slabs is untested.", "warnings": ["Nothing tests whether the two crystals would react, or whether this interface could be grown. Other faces, endings or oxygen contents can give very different values."], "substrate": {"formula": "CdS", "space_group": "F-43m", "lattice_lengths_A": [5.862, 5.862, 5.862], "face": "(110)", "cells_in_the_ending": 1, "outer_planes_before_relaxing": "CdS, CdS at 2.1 Å", "hse06_gap_eV": 2.11, "spin_orbit_coupling_included": true, "bare_ionisation_energy_eV": 6.7, "bare_electron_affinity_eV": 4.59}, "film": {"formula": "Sb2Se3", "space_group": "Pnma", "lattice_lengths_A": [11.993, 3.991, 11.636], "face": "(100)", "cells_in_the_ending": 1, "outer_planes_before_relaxing": "Se, SbSe at 0.9 Å, SbSe at 2.0 Å, SbSe at 3.0 Å", "hse06_gap_eV": 1.34, "spin_orbit_coupling_included": true, "bare_ionisation_energy_eV": 5.54, "bare_electron_affinity_eV": 4.2}, "fit": "1 cell of Sb₂Se₃(100) on 2 of CdS(110), with [010] along [1-10], in 48.6 Å² and 84 atoms; the film is strained by +3.9% and +0.8% in the plane and −1.5% along its normal", "values": {"valence_offset_eV": 0.59, "conduction_offset_eV": -0.17, "work_of_separation_J_per_m2": 0.36, "shortest_distance_across_A": 3.01, "interface_dipole_eV": -0.56, "alignment": "straddling (type I), with the lower conduction edge in Sb₂Se₃ and the higher valence edge in Sb₂Se₃"}, "standard_errors": {}, "definitions": {"valence_offset_eV": "The film's valence edge less the substrate's.", "conduction_offset_eV": "The film's conduction edge less the substrate's.", "work_of_separation_J_per_m2": "The energy to part the interface into two relaxed slabs, with the film still strained.", "shortest_distance_across_A": "The shortest distance between an atom of the substrate and one of the film.", "interface_dipole_eV": "How far joining raises the film's levels against the substrate's, from where a common vacuum level puts them."}, "search": ["the learned potential PET-MAD, with D3's dispersion, relaxed 32 placings, and has a work of separation of 0.36 J/m² for this one", "CdS ends, before relaxing and in one cell of its face, in CdS, CdS at 2.1 Å", "Sb₂Se₃ ends, before relaxing and in one cell of its face, in Se, SbSe at 0.9 Å, SbSe at 2.0 Å, SbSe at 3.0 Å"], "other_endings": [], "bonding": "shortest distance across 3.01 Å (Se–Cd, the film's atom first); contacts within 1.17 times their covalent radii and 0.7 Å of both atoms' shortest: Se–Cd 2.1 per nm² at 3.01 Å", "structure": {"cell_A": [[4.145, 0.0, 0.0], [0.0, 11.724, 0.0], [0.0, 0.0, 60.48]], "symbols": "Cd S Cd S Cd S Cd S Cd S Cd S Cd S Cd S Cd S Cd S Cd S Cd S Cd S Cd S Cd S Cd S Cd S Cd S Cd S Cd S Cd S Cd S Se Sb Se Se Sb Sb Se Se Sb Se Se Sb Se Se Sb Sb Se Se Sb Se Se Sb Se Se Sb Sb Se Se Sb Se Se Sb Se Se Sb Sb Se Se Sb Se", "substrate_atoms": 44, "positions_from_the_learned_potential_A": [[0.01, 0.44, 8.16], [2.08, 1.59, 7.52], [2.08, 2.96, 9.61], [0.01, 4.42, 9.78], [0.0, 0.05, 11.85], [2.08, 1.51, 11.75], [2.07, 2.93, 13.86], [0.0, 4.4, 13.86], [0.0, 0.0, 15.93], [2.07, 1.47, 15.93], [2.07, 2.93, 18.0], [0.0, 4.4, 18.0], [0.0, 0.0, 20.08], [2.07, 1.47, 20.08], [2.07, 2.93, 22.15], [0.0, 4.4, 22.15], [4.14, 0.14, 24.09], [2.07, 1.59, 24.31], [2.06, 3.0, 26.51], [4.14, 4.47, 26.5], [4.14, 0.14, 27.71], [2.07, 1.29, 28.41], [0.01, 6.3, 8.16], [2.08, 7.45, 7.52], [2.08, 8.83, 9.61], [0.01, 10.28, 9.78], [0.0, 5.91, 11.85], [2.08, 7.37, 11.75], [2.07, 8.79, 13.86], [0.0, 10.26, 13.86], [0.0, 5.86, 15.93], [2.07, 7.33, 15.93], [2.07, 8.79, 18.0], [0.0, 10.26, 18.0], [0.0, 5.86, 20.08], [2.07, 7.33, 20.08], [2.07, 8.79, 22.15], [0.0, 10.26, 22.15], [4.14, 5.76, 24.28], [2.07, 7.22, 24.14], [2.07, 8.7, 26.19], [4.14, 10.16, 25.97], [4.14, 6.32, 28.3], [2.06, 7.69, 28.42], [0.05, 10.07, 52.96], [2.12, 8.39, 52.17], [2.12, 1.35, 52.15], [0.05, 6.31, 51.1], [0.05, 0.18, 50.91], [2.12, 4.09, 50.13], [2.13, 9.3, 49.78], [0.05, 2.69, 49.04], [0.03, 7.42, 48.77], [2.12, 5.63, 47.98], [0.05, 11.49, 47.01], [2.12, 1.54, 46.26], [2.12, 8.54, 46.03], [0.05, 3.46, 45.2], [0.05, 9.86, 44.9], [2.12, 5.8, 44.18], [2.12, 0.5, 43.89], [0.05, 7.13, 43.06], [0.05, 2.42, 42.83], [2.12, 4.18, 42.07], [0.05, 10.04, 41.1], [2.12, 8.28, 40.34], [2.12, 1.26, 40.12], [0.05, 6.34, 39.3], [0.05, 11.67, 38.98], [2.12, 4.02, 38.29], [2.12, 9.32, 37.97], [0.05, 2.68, 37.16], [0.05, 7.39, 36.94], [2.12, 5.63, 36.17], [4.14, 11.5, 35.2], [2.03, 1.58, 34.43], [2.07, 8.55, 34.17], [4.14, 3.44, 33.41], [0.0, 9.92, 33.09], [2.06, 5.88, 32.36], [2.06, 0.52, 32.06], [4.13, 7.11, 31.18], [4.14, 2.44, 31.03], [2.07, 4.2, 30.27]], "relaxed_positions_A": [[0.01, 0.44, 8.16], [2.08, 1.59, 7.52], [2.08, 2.96, 9.61], [0.01, 4.42, 9.78], [0.0, 0.05, 11.85], [2.08, 1.51, 11.75], [2.07, 2.93, 13.86], [0.0, 4.4, 13.86], [0.0, 0.0, 15.93], [2.07, 1.47, 15.93], [2.07, 2.93, 18.0], [0.0, 4.4, 18.0], [0.0, 0.0, 20.08], [2.07, 1.47, 20.08], [2.07, 2.93, 22.15], [0.0, 4.4, 22.15], [4.14, 0.14, 24.09], [2.07, 1.59, 24.31], [2.07, 3.0, 26.5], [4.14, 4.47, 26.5], [4.14, 0.14, 27.73], [2.07, 1.3, 28.42], [0.01, 6.3, 8.16], [2.08, 7.45, 7.52], [2.08, 8.83, 9.61], [0.01, 10.28, 9.78], [0.0, 5.91, 11.85], [2.08, 7.37, 11.75], [2.07, 8.79, 13.86], [0.0, 10.26, 13.86], [0.0, 5.86, 15.93], [2.07, 7.33, 15.93], [2.07, 8.79, 18.0], [0.0, 10.26, 18.0], [0.0, 5.86, 20.08], [2.07, 7.33, 20.08], [2.07, 8.79, 22.15], [0.0, 10.26, 22.15], [4.14, 5.76, 24.29], [2.07, 7.22, 24.15], [2.07, 8.71, 26.18], [4.14, 10.17, 25.99], [4.14, 6.32, 28.3], [2.07, 7.69, 28.42], [0.04, 10.08, 52.93], [2.11, 8.4, 52.14], [2.11, 1.36, 52.12], [0.03, 6.31, 51.07], [0.03, 0.19, 50.88], [2.1, 4.1, 50.1], [2.11, 9.31, 49.75], [0.03, 2.69, 49.01], [0.01, 7.42, 48.74], [2.1, 5.63, 47.95], [0.03, 11.5, 46.98], [2.1, 1.54, 46.23], [2.11, 8.55, 46.0], [0.03, 3.47, 45.17], [0.03, 9.86, 44.87], [2.1, 5.8, 44.15], [2.1, 0.5, 43.86], [0.03, 7.13, 43.03], [0.03, 2.42, 42.8], [2.11, 4.18, 42.04], [0.03, 10.04, 41.07], [2.11, 8.28, 40.31], [2.1, 1.26, 40.09], [0.03, 6.34, 39.27], [0.03, 11.68, 38.95], [2.11, 4.02, 38.26], [2.11, 9.32, 37.94], [0.04, 2.69, 37.13], [0.03, 7.39, 36.91], [2.1, 5.63, 36.14], [4.14, 11.48, 35.19], [2.04, 1.58, 34.43], [2.07, 8.56, 34.17], [4.14, 3.43, 33.41], [-0.0, 9.92, 33.08], [2.06, 5.87, 32.39], [2.06, 0.53, 32.06], [4.14, 7.11, 31.2], [4.14, 2.44, 31.02], [2.07, 4.22, 30.28]], "largest_force_eV_per_A": 0.014}, "run_times": ["structure search with the learned potential PET-MAD and D3 (84 atoms): 211 s on 16 vCPUs (AMD EPYC).", "r²SCAN+rVV10 potentials and edges of a bulk crystal in our DFT code, 2 runs (2 to 20 atoms): 13 to 27 s each on 16 vCPUs (AMD EPYC, Intel Xeon).", "HSE06 band edges of a bulk crystal in our DFT code, 2 runs (2 to 20 atoms): 7 to 43 s each on 16 vCPUs (AMD EPYC, Intel Xeon).", "r²SCAN+rVV10 relaxation of a slab in our DFT code, 3 runs (40 to 84 atoms): 19 to 171 s each on 16 vCPUs (AMD EPYC, Intel Xeon).", "r²SCAN+rVV10 single point of a slab in our DFT code, 3 runs (40 to 84 atoms): 21 to 150 s each on 16 vCPUs (AMD EPYC, Intel Xeon)."]}